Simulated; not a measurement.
{"formula": "FrNbO3", "space_group": "P-1", "property": "orbital make-up of the electronic states", "method": {"name": "r²SCAN, with Löwdin's projections of the states", "program": "our DFT code", "known_error": "In our tests on 61 crystals, our DFT code and VASP agreed within 0.05 eV on a centre and 1 point on a share nine times in ten, but another choice of orbitals often changes a share by 10 to 60% of itself, and typically moves a centre by 0.1 eV, or by 0.3 for an early metal's d and 0.7 for a metal's p."}, "notes": ["Our DFT code projects the states on free atoms' orbitals, made orthogonal by Löwdin's method, and our own script averages over energy, so counts and shares are approximate.", "A shell's centre is the mean energy of the middle 80% of its filled states, over all its element's atoms, and its marks are the means around their 10% and 90% points. Its count includes its share of the bonds, so a formally empty shell has one too.", "What a shell has below the lowest energy that is counted, as in the 2s bands of N, O and F, is left out, so its count can be short.", "Energies are from the valence-band top, and states are counted down to −12 eV. A shell may have gaps between its marks, so its centre is a mean and needn't be a level. Weight in a distant band can pull a mark far out, and the centre too.", "The shares of the highest filled and the lowest empty state are means over any states that are degenerate with them. Those within 0.3 eV can differ, since a flatter band nearby can outweigh that state.", "The rest of the states lies in shells that aren't named, such as most elements' outer s, or in no orbital, as between the atoms. Most metals' empty p shells aren't projected on, so their neighbours' counts and shares take in part of that weight.", "The values leave out spin–orbit coupling.", "The remaining notes are on the crystal's structure and ground state.", "Nearly all the compounds of Fr from which the hull is built are copies of like elements' compounds, so a missing competing phase is likelier than usual.", "In a wide-gap oxide of Ti, V, Nb, Ta, Mo or W, the gap in r²SCAN is typically 0 to 15% below the measured edge of absorption, by our tests."], "values": {"filled_shells": {"Nb 4d": {"electrons_per_atom": 2.6, "centre_eV": -3.04, "lower_mark_eV": -4.4, "upper_mark_eV": -1.6}, "O 2p": {"electrons_per_atom": 4.9, "centre_eV": -1.77, "lower_mark_eV": -4.0, "upper_mark_eV": -0.4}}, "shares_within_0.3_eV_of_the_valence_band_top_percent": {"O 2p": 95, "Nb 4d": 1, "the rest": 4}, "shares_within_0.3_eV_of_the_conduction_band_bottom_percent": {"Nb 4d": 80, "O 2p": 15, "the rest": 5}, "shares_of_the_highest_filled_state_percent": {"O 2p": 96, "Nb 4d": 1, "the rest": 3}, "shares_of_the_lowest_empty_state_percent": {"Nb 4d": 76, "O 2p": 13, "the rest": 11}}, "structure": {"cell": {"a": 5.142, "b": 9.116, "c": 9.396, "alpha": 114.77, "beta": 93.38, "gamma": 93.83}, "sites": [["Fr", "1a", 0, 0, 0], ["Fr", "1b", 0, 0, 0.5], ["Fr", "2i", 0.4184, 0.7125, 0.1066], ["Nb", "2i", 0.0274, 0.5032, 0.3191], ["Nb", "2i", 0.4949, 0.7034, 0.634], ["O", "2i", 0.0937, 0.4173, 0.8135], ["O", "2i", 0.2098, 0.7088, 0.7568], ["O", "2i", 0.2388, 0.4307, 0.5116], ["O", "2i", 0.2769, 0.6948, 0.4514], ["O", "2i", 0.2972, 0.3723, 0.218], ["O", "2i", 0.3749, 0.0881, 0.2883]], "relaxed_in": "r²SCAN", "starting_structure": "a guess, made by putting other elements into another crystal's structure, with its cell estimated from like compounds, by learned potentials and a fit to DFT's volumes"}, "ground_state": {"method": "r²SCAN", "program": "our DFT code", "energy_above_hull_meV_per_atom": 0, "magnetic_order": "none"}, "run_times": {"this_property": ["Our DFT code, r²SCAN single point with density of states (20 atoms, 45 k-points, 539-point k-mesh for the density of states): 1.9 min on 16 vCPUs (Intel Xeon)."]}}